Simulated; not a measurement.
{"formula": "Ba2SnSe2S2", "space_group": "P2_1/m", "property": "band gap", "method": {"name": "HSE06, without phonons or spin–orbit coupling, but for the values that name the coupling", "program": "dft", "known_error": "In our tests on 150 semiconductors to which it gave 1 to 4 eV, HSE06 missed the measured gap by 0.3 eV on average, and was up to about 1 eV too narrow in ionic ones."}, "notes": ["The change that spin–orbit coupling makes to the gap is from HSE06 made self-consistent with it."], "values": {"band_gap_eV": 2.61, "gap_type": "direct", "valence_top_at": "Γ", "conduction_bottom_at": "Γ", "least_direct_gap_eV": 2.61, "band_gap_with_spin_orbit_eV": 2.57, "least_direct_gap_with_spin_orbit_eV": 2.57}, "structure": {"cell": {"a": 7.283, "b": 6.977, "c": 8.894, "beta": 108.18}, "sites": [["Ba", "2e", 0.2187, 0.25, 0.0555], ["Ba", "2e", 0.2428, 0.25, 0.5591], ["Sn", "2e", 0.7717, 0.25, 0.197], ["Se", "2e", 0.587, 0.25, 0.3917], ["Se", "2e", 0.5947, 0.25, 0.906], ["S", "4f", 0.0025, 0.0096, 0.7434]], "relaxed_in": "r²SCAN+rVV10", "starting_structure": "a guess, made by putting other elements into another crystal's structure, and relaxing or resizing it with learned potentials"}, "ground_state": {"method": "r²SCAN+rVV10", "program": "dft", "energy_above_hull_meV_per_atom": 0, "band_gap_eV": 2.06, "band_gap_with_spin_orbit_eV": 2.03, "magnetic_order": "none"}, "run_times": {"this_property": ["HSE06 single point with band energies (14 atoms, 24 k-points, bands at 2 k-points): 35 s on 16 vCPUs (AMD EPYC).", "HSE06 single point (14 atoms, 12 k-points): 15 s on 16 vCPUs (AMD EPYC).", "HSE06+SOC single point (14 atoms, 12 k-points): 78 s on 16 vCPUs (AMD EPYC).", "Together these used 34 vCPU-minutes."]}}